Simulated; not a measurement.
{"formula": "Ni3AuGe6", "space_group": "R-3m", "property": "Bader charges", "method": {"name": "r²SCAN, with Bader's analysis of the density", "program": "our DFT code", "known_error": "In our tests on over 100 crystals, our DFT code's and VASP's mean charges of an element differed by 0.01 e in the median, and by about 0.3 e at most, in perchlorates, where our DFT code's match a calculation with all the electrons."}, "notes": ["Sites are numbered by element in the order of the structure's list, and are given only where an element's atoms differ by 0.05 e or more.", "A Bader charge is not an oxidation state: in a salt it's usually smaller, and in an alloy it also counts how the atoms share the space.", "Our own script averages the atoms' charges, and gives any maximum of the density on a bond between two like atoms of a non-metal or metalloid to those atoms.", "Electrons between the atoms, as in an electride, count as an atom's unless the density has a maximum there.", "The values leave out spin–orbit coupling."], "structure": {"cell": {"a": 3.92, "c": 35.354}, "sites": [["Ni", "3a", 0, 0, 0], ["Ni", "6c", 0, 0, 0.4267], ["Au", "3b", 0, 0, 0.5], ["Ge", "6c", 0, 0, 0.0702], ["Ge", "6c", 0, 0, 0.211], ["Ge", "6c", 0, 0, 0.3585]], "relaxed_in": "r²SCAN", "starting_structure": "a guess, made by putting other elements into another crystal's structure, and relaxing or resizing it with learned potentials"}, "values": {"mean_charges_e": {"Ni": -0.29, "Au": -0.49, "Ge": 0.23}, "charges_of_unlike_sites_e": {"Ni1": -0.36, "Ni2": -0.26, "Ge1": 0.17, "Ge2": 0.32, "Ge3": 0.2}, "mean_basin_volumes_Å3": {"Ni": 12.4, "Au": 22.2, "Ge": 16.2}}, "ground_state": {"method": "r²SCAN", "program": "our DFT code", "energy_above_hull_meV_per_atom": 37, "magnetic_order": "none"}, "run_times": {"this_property": ["Our DFT code, r²SCAN single point with Bader charges (10 atoms, 675 k-points): 35 s on 4 vCPUs (AMD EPYC)."]}}